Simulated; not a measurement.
{"material": "Pnma BaCO₃(100) on R-3c Ga₂O₃(10-11)", "family": "junctions of semiconductors and insulators", "design": {"substrate": "Ga2O3 R-3c", "film": "BaCO3", "fit": 1}, "method": "One abrupt interface between two stoichiometric slabs in vacuum, at 0 K, with the film strained to the substrate. Each crystal was relaxed beforehand in r²SCAN+rVV10 in VASP. The learned potential PET-MAD ranked its faces and endings, and with D3 chose the arrangement, and but for a ferromagnet set the film's thinning and inner displacements and each slab's far face, which DFT holds as they are. r²SCAN+rVV10 in our DFT code (PAW, 480 eV, dipole correction) relaxed up to 6 Å on each side of the interface, and the same atoms of each slab alone, for up to three pairs of endings. The values are those of the pair with the highest work of separation less what its two cuts cost in the potential. Band edges are those of the unstrained bulk crystals in HSE06, plus any spin–orbit shift from r²SCAN in VASP, lined up by the atoms' potentials in each slab's middle, and followed to the interface along any field there.", "check_against_measurements": {"summary": "The valence offsets were compared with published measurements on 103 pairs, whatever face was measured, and the conduction offsets on 40, many of them derived from measured gaps. They were 0.91 and 0.93 eV off (root mean square). Half of the valence offsets were within 0.38 eV, but 19 missed by over 1 eV, and the worst by 3.9 eV. Sorted afterwards, those with a face that is said to be made neutral by a partly filled plane, or with a warning of a field, did no better than predicting no change, and those with a gap of over 6 eV were about 1.2 eV off. The work and the dipole are unchecked. About a fifth of the library was added after this comparison: most of its magnets, ordered alloys and semimetals, every crystal of over 24 atoms, and those with Pr, Nd or a noble gas.", "properties": {"valence offset": {"bar": "missed, with a mean error in a change of 0.92 eV, against a bar of 0.35 and 1.76 for predicting no change", "least_change_taken_as_resolved": "0.95 eV"}, "conduction offset": {"bar": "missed, with a mean error in a change of 0.70 eV, against a bar of 0.35 and 1.42 for predicting no change", "least_change_taken_as_resolved": "0.95 eV"}}}, "known_limit": "Our DFT code often warns that a k-mesh, which is shifted off Γ, lacks the crystal's symmetry. For 107 bulk crystals with that warning, the HSE06 gaps were within 0.1 eV of VASP's. Its effect on the slabs is untested.", "warnings": ["Nothing tests whether the two crystals would react, or whether this interface could be grown. Other faces, endings or oxygen contents can give very different values."], "substrate": {"formula": "Ga2O3", "space_group": "R-3c", "lattice_lengths_A": [4.985, 4.985, 13.421], "face": "(10-11)", "cells_in_the_ending": 1, "outer_planes_before_relaxing": "O, Ga at 0.4 Å, O at 0.8 Å, Ga at 1.2 Å", "hse06_gap_eV": 4.63, "spin_orbit_coupling_included": true, "bare_ionisation_energy_eV": 9.11, "bare_electron_affinity_eV": 4.48}, "film": {"formula": "BaCO3", "space_group": "Pnma", "lattice_lengths_A": [6.271, 5.323, 8.919], "face": "(100)", "cells_in_the_ending": 1, "outer_planes_before_relaxing": "CO₃, Ba₂ at 1.0 Å, CO₃ at 2.1 Å", "hse06_gap_eV": 6.26, "spin_orbit_coupling_included": true, "bare_ionisation_energy_eV": 6.9, "bare_electron_affinity_eV": 0.64}, "fit": "1 cell of BaCO₃(100) on 2 of Ga₂O₃(10-11), with [010] along [1-10-1], in 46.9 Å² and 150 atoms; the film is strained by +3.1% and −4.3% in the plane and +1.0% along its normal", "values": {"valence_offset_eV": 0.02, "conduction_offset_eV": 1.65, "work_of_separation_J_per_m2": 1.06, "shortest_distance_across_A": 2.0, "interface_dipole_eV": -2.19, "alignment": "between types I and II, as the two valence edges are nearly level"}, "standard_errors": {}, "definitions": {"valence_offset_eV": "The film's valence edge less the substrate's.", "conduction_offset_eV": "The film's conduction edge less the substrate's.", "work_of_separation_J_per_m2": "The energy to part the interface into two relaxed slabs, with the film still strained.", "shortest_distance_across_A": "The shortest distance between an atom of the substrate and one of the film.", "interface_dipole_eV": "How far joining raises the film's levels against the substrate's, from where a common vacuum level puts them."}, "search": ["the learned potential PET-MAD, with D3's dispersion, relaxed 32 placings, and has a work of separation of 1.05 J/m² for this one", "Ga₂O₃ ends, before relaxing and in one cell of its face, in O, Ga at 0.4 Å, O at 0.8 Å, Ga at 1.2 Å", "BaCO₃ ends, before relaxing and in one cell of its face, in CO₃, Ba₂ at 1.0 Å, CO₃ at 2.1 Å"], "other_endings": [], "bonding": "shortest distance across 2.00 Å (O–Ga, the film's atom first); contacts within 1.17 times their covalent radii and 0.7 Å of both atoms' shortest: O–Ga 4.3 per nm² at 2.00–2.19 Å, Ba–O 4.3 per nm² at 2.53–2.57 Å", "structure": {"cell_A": [[2.493, 4.7, 0.0], [-7.478, 4.7, 0.0], [0.0, 0.0, 51.2]], "symbols": "O Ga O Ga O O Ga O Ga O O Ga O Ga O O Ga O Ga O O Ga O Ga O O Ga O Ga O O Ga O Ga O O Ga O Ga O O Ga O Ga O O Ga O Ga O O Ga O Ga O O Ga O Ga O O Ga O Ga O O Ga O Ga O O Ga O Ga O O Ga O Ga O O Ga O Ga O O Ga O Ga O O O C O Ba Ba O C O O O O C O Ba Ba O C O O C O O O Ba Ba O C O O O O C O Ba Ba O C O O O O C O Ba Ba O C O O C O O O Ba Ba O C O O", "substrate_atoms": 90, "positions_from_the_learned_potential_A": [[1.04, 4.53, 6.8], [-4.93, 8.63, 7.54], [-1.2, 2.56, 7.65], [-4.69, 5.67, 8.01], [-6.52, 5.42, 8.29], [-5.77, 7.85, 9.11], [0.03, 2.32, 9.21], [-3.9, 5.65, 9.77], [-4.99, 8.99, 10.35], [-0.74, 3.58, 10.55], [-6.7, 6.02, 11.01], [-4.98, 5.3, 11.37], [1.49, 3.94, 11.89], [0.0, 2.58, 12.26], [-4.23, 6.54, 12.64], [-0.76, 4.33, 13.08], [-4.99, 8.28, 13.45], [0.98, 2.24, 13.89], [-4.99, 5.59, 14.32], [-3.25, 4.85, 14.69], [-4.23, 7.34, 15.13], [0.0, 1.89, 15.51], [-5.97, 5.25, 15.94], [-4.99, 8.6, 16.37], [0.76, 3.16, 16.75], [-3.25, 5.65, 17.19], [-4.99, 4.91, 17.56], [-1.51, 3.56, 18.0], [0.0, 2.22, 18.43], [-5.74, 6.17, 18.8], [0.76, 3.96, 19.24], [-4.99, 7.9, 19.62], [-1.0, 1.87, 20.01], [-4.98, 5.18, 20.54], [-1.72, 4.48, 20.87], [-5.72, 6.93, 21.32], [0.01, 1.52, 21.57], [-3.92, 4.86, 22.17], [-4.95, 8.19, 22.61], [-0.77, 2.68, 22.83], [-6.54, 5.15, 23.44], [0.26, 4.77, 23.75], [1.34, 3.26, 24.18], [0.1, 1.84, 24.41], [-3.82, 5.89, 25.13], [-3.95, 4.53, 6.8], [-2.44, 3.93, 7.54], [-3.69, 7.26, 7.65], [0.3, 5.67, 8.01], [-1.53, 5.42, 8.29], [-3.28, 3.15, 9.11], [-2.47, 7.02, 9.21], [-1.4, 0.95, 9.77], [-2.5, 4.29, 10.35], [-3.23, 8.27, 10.55], [-1.72, 6.02, 11.01], [0.01, 5.3, 11.37], [-3.5, 3.94, 11.89], [-2.49, 7.28, 12.26], [-1.74, 1.84, 12.64], [-5.74, 4.33, 13.08], [-2.49, 3.58, 13.45], [-1.51, 6.94, 13.89], [0.0, 5.59, 14.32], [1.74, 4.85, 14.69], [-1.74, 2.64, 15.13], [-2.49, 6.59, 15.51], [-0.98, 5.25, 15.94], [-2.49, 3.9, 16.37], [-4.23, 3.16, 16.75], [-0.76, 0.95, 17.19], [0.0, 4.91, 17.56], [-4.01, 8.26, 18.0], [-2.49, 6.92, 18.43], [-0.76, 6.17, 18.8], [-4.23, 3.96, 19.24], [-2.49, 3.22, 19.63], [-3.5, 6.54, 20.0], [0.0, 5.21, 20.48], [-6.7, 4.46, 20.86], [-3.25, 2.23, 21.34], [-2.51, 6.18, 21.53], [1.08, 4.87, 22.06], [-2.48, 3.48, 22.67], [-3.27, 7.37, 22.8], [-1.55, 5.07, 23.55], [-4.76, 4.74, 24.01], [-3.63, 3.2, 24.25], [-2.41, 6.58, 24.28], [-1.58, 1.27, 24.98], [-0.67, 5.39, 44.27], [-1.78, 3.46, 44.4], [-1.79, 4.76, 44.37], [-2.91, 5.39, 44.36], [0.61, 3.2, 43.36], [-4.2, 3.04, 43.48], [-0.44, 0.72, 42.43], [-6.79, 4.79, 42.43], [-4.29, 8.2, 42.43], [-5.69, 5.45, 42.49], [-1.79, 5.92, 41.29], [-2.9, 3.99, 41.25], [-1.8, 4.63, 41.27], [-0.67, 3.99, 41.21], [-4.3, 6.29, 40.3], [-1.81, 1.59, 40.21], [-5.66, 4.01, 39.26], [-6.78, 4.64, 39.18], [2.07, 4.0, 39.2], [-6.76, 5.93, 39.13], [-1.86, 4.76, 38.14], [-0.74, 5.4, 38.11], [-1.87, 3.47, 38.18], [-2.98, 5.38, 38.07], [0.65, 3.11, 37.1], [-4.33, 3.11, 37.05], [-0.48, 0.68, 36.07], [-6.84, 4.76, 36.01], [-4.37, 8.17, 35.98], [-5.72, 5.4, 36.03], [-1.78, 5.93, 35.01], [-2.91, 4.0, 34.94], [-1.79, 4.64, 34.97], [-0.67, 4.01, 34.91], [-4.3, 6.29, 33.93], [-1.81, 1.59, 33.88], [-5.66, 4.01, 32.92], [-6.78, 4.64, 32.85], [2.07, 4.0, 32.87], [-6.76, 5.93, 32.8], [-0.74, 5.4, 31.78], [-1.87, 3.47, 31.84], [-1.86, 4.76, 31.8], [-2.97, 5.41, 31.72], [0.64, 3.1, 30.76], [-4.32, 3.11, 30.7], [-0.5, 0.69, 29.8], [-6.87, 4.75, 29.71], [-4.35, 8.16, 29.79], [-5.76, 5.4, 29.58], [-1.81, 4.62, 28.54], [-1.79, 5.91, 28.58], [-2.92, 3.99, 28.51], [-0.69, 3.97, 28.47], [-4.3, 6.37, 27.55], [-1.77, 1.54, 27.52], [-5.72, 4.0, 25.86], [-6.69, 4.67, 26.36], [-5.1, 8.84, 27.06], [-6.68, 5.99, 26.22]], "relaxed_positions_A": [[1.04, 4.53, 6.8], [-4.93, 8.63, 7.54], [-1.2, 2.56, 7.65], [-4.69, 5.67, 8.01], [-6.52, 5.42, 8.29], [-5.77, 7.85, 9.11], [0.03, 2.32, 9.21], [-3.9, 5.65, 9.77], [-4.99, 8.99, 10.35], [-0.74, 3.58, 10.55], [-6.7, 6.02, 11.01], [-4.98, 5.3, 11.37], [1.49, 3.94, 11.89], [0.0, 2.58, 12.26], [-4.23, 6.54, 12.64], [-0.76, 4.33, 13.08], [-4.99, 8.28, 13.45], [0.98, 2.24, 13.89], [-4.99, 5.59, 14.32], [-3.25, 4.85, 14.69], [-4.23, 7.34, 15.13], [0.0, 1.89, 15.51], [-5.97, 5.25, 15.94], [-4.99, 8.6, 16.37], [0.76, 3.16, 16.75], [-3.25, 5.65, 17.19], [-4.99, 4.91, 17.56], [-1.51, 3.56, 18.0], [0.0, 2.22, 18.43], [-5.74, 6.17, 18.8], [0.76, 3.96, 19.24], [-4.99, 7.9, 19.62], [-1.0, 1.87, 20.01], [-4.97, 5.18, 20.54], [-1.72, 4.47, 20.87], [-5.72, 6.94, 21.32], [0.01, 1.52, 21.57], [-3.92, 4.86, 22.17], [-4.95, 8.19, 22.62], [-0.77, 2.68, 22.83], [-6.54, 5.16, 23.43], [0.26, 4.77, 23.75], [1.34, 3.26, 24.18], [0.1, 1.84, 24.41], [-3.82, 5.89, 25.12], [-3.95, 4.53, 6.8], [-2.44, 3.93, 7.54], [-3.69, 7.26, 7.65], [0.3, 5.67, 8.01], [-1.53, 5.42, 8.29], [-3.28, 3.15, 9.11], [-2.47, 7.02, 9.21], [-1.4, 0.95, 9.77], [-2.5, 4.29, 10.35], [-3.23, 8.27, 10.55], [-1.72, 6.02, 11.01], [0.01, 5.3, 11.37], [-3.5, 3.94, 11.89], [-2.49, 7.28, 12.26], [-1.74, 1.84, 12.64], [-5.74, 4.33, 13.08], [-2.49, 3.58, 13.45], [-1.51, 6.94, 13.89], [0.0, 5.59, 14.32], [1.74, 4.85, 14.69], [-1.74, 2.64, 15.13], [-2.49, 6.59, 15.51], [-0.98, 5.25, 15.94], [-2.49, 3.9, 16.37], [-4.23, 3.16, 16.75], [-0.76, 0.95, 17.19], [0.0, 4.91, 17.56], [-4.01, 8.26, 18.0], [-2.49, 6.92, 18.43], [-0.76, 6.17, 18.8], [-4.23, 3.96, 19.24], [-2.49, 3.22, 19.63], [-3.49, 6.54, 20.0], [0.0, 5.21, 20.48], [-6.7, 4.46, 20.85], [-3.25, 2.23, 21.34], [-2.51, 6.18, 21.54], [1.07, 4.87, 22.05], [-2.48, 3.48, 22.67], [-3.27, 7.37, 22.8], [-1.56, 5.08, 23.54], [-4.77, 4.74, 24.01], [-3.63, 3.21, 24.24], [-2.41, 6.59, 24.28], [-1.59, 1.28, 24.97], [-0.67, 5.38, 44.26], [-1.78, 3.45, 44.38], [-1.79, 4.75, 44.35], [-2.91, 5.38, 44.34], [0.61, 3.19, 43.34], [-4.2, 3.03, 43.46], [-0.44, 0.72, 42.41], [-6.79, 4.78, 42.41], [-4.29, 8.19, 42.41], [-5.69, 5.44, 42.47], [-1.79, 5.92, 41.27], [-2.91, 3.98, 41.24], [-1.8, 4.63, 41.25], [-0.68, 3.98, 41.2], [-4.3, 6.29, 40.29], [-1.81, 1.58, 40.19], [-5.66, 4.01, 39.24], [-6.78, 4.63, 39.16], [2.07, 3.99, 39.19], [-6.76, 5.92, 39.11], [-1.86, 4.76, 38.12], [-0.74, 5.4, 38.09], [-1.88, 3.47, 38.16], [-2.98, 5.38, 38.05], [0.65, 3.1, 37.08], [-4.34, 3.11, 37.03], [-0.49, 0.68, 36.06], [-6.84, 4.75, 36.0], [-4.37, 8.16, 35.96], [-5.73, 5.39, 36.02], [-1.78, 5.92, 34.99], [-2.91, 3.99, 34.93], [-1.8, 4.63, 34.95], [-0.68, 4.01, 34.89], [-4.3, 6.28, 33.92], [-1.81, 1.58, 33.86], [-5.66, 4.01, 32.9], [-6.78, 4.63, 32.83], [2.07, 3.99, 32.85], [-6.76, 5.92, 32.78], [-0.74, 5.4, 31.76], [-1.88, 3.47, 31.83], [-1.86, 4.76, 31.78], [-2.97, 5.4, 31.71], [0.64, 3.1, 30.75], [-4.32, 3.11, 30.69], [-0.51, 0.68, 29.79], [-6.87, 4.75, 29.69], [-4.35, 8.16, 29.76], [-5.77, 5.4, 29.58], [-1.81, 4.62, 28.53], [-1.79, 5.91, 28.57], [-2.92, 3.98, 28.52], [-0.69, 3.97, 28.46], [-4.31, 6.37, 27.55], [-1.78, 1.54, 27.52], [-5.72, 4.0, 25.84], [-6.69, 4.67, 26.36], [-5.09, 8.85, 27.06], [-6.68, 5.99, 26.21]], "largest_force_eV_per_A": 0.052}, "run_times": ["structure search with the learned potential PET-MAD and D3 (150 atoms): 346 s on 16 vCPUs (Intel Xeon).", "r²SCAN+rVV10 potentials and edges of a bulk crystal in our DFT code, 2 runs (10 to 20 atoms): 5 to 6 s each on 16 vCPUs (AMD EPYC).", "HSE06 band edges of a bulk crystal in our DFT code, 2 runs (10 to 20 atoms): 7 to 8 s each on 16 vCPUs (AMD EPYC).", "r²SCAN+rVV10 relaxation of a slab in our DFT code, 3 runs (60 to 150 atoms): 46 to 195 s each on 16 vCPUs (AMD EPYC, Intel Xeon).", "r²SCAN+rVV10 single point of a slab in our DFT code, 3 runs (60 to 150 atoms): 23 to 147 s each on 16 vCPUs (AMD EPYC)."]}